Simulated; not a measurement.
{"property": "nucleation of a metal on a surface: a small cluster, flat against heaped", "metal": "Al", "atoms": 4, "substrate": "bare Ge(100), with buckled dimers (p(2×2))", "series": ["Al clusters on bare Ge(100), with buckled dimers (p(2×2)), by the number of atoms", "Clusters of 4 atoms on bare Ge(100), with buckled dimers (p(2×2)), by the metal", "Clusters of 4 Al atoms, by the substrate"], "slab": "The slab was cut from the bulk crystal, with 7 atomic layers and an H-capped back. The lowest 2 layers and their H are held. Its cell has 72 atoms. The p(2×2) buckling stands in for the real face's closely related c(4×2).", "method": "Plane-wave PAW DFT, with a dipole correction, a 2×2 k-mesh shifted off Γ and 0.03 eV of Gaussian smearing, from which the energies are extrapolated to none. r²SCAN+rVV10 (cutoff 510 eV) chose the structures. PBEsol (510 eV) and rev-vdW-DF2 (510 eV) relaxed those again wherever they give a value, with no wider search. All are on r²SCAN+rVV10's lattice. HSE06+D3(BJ) (510 eV) gives single points on r²SCAN+rVV10's structures. In the DFT code each final energy had a search for lower electronic states with collinear spins, which doesn't try every magnetic order. There is no spin–orbit, zero-point or thermal term, and no vibrations were calculated. The free atom is in each method's lowest state, which needn't be the real atom's.", "search": "The learned potentials PET-MAD-S v1.6.0 and PET-OMat-S v1.0.0 (with D3) and a third one relaxed 470 random, grown and altered starts, and any that split or came within 4.3 Å of its periodic image was dropped. r²SCAN+rVV10 at 450 eV on a 1×1 k-mesh shifted off Γ began to relax 20 of their low structures, and went on with 8, of which 4 had the full settings. A potential also chose some of the relaxations' steps, but every structure here ends on DFT's own forces (at most 0.06 eV/Å, or 0.08 in the other relaxed methods).", "definitions": "A cluster is heaped if an atom sits on top of others, or stands over 1.2 Å above one and clearly further from the slab, so an upright one counts. Any other is called flat, and can be tilted, puckered or even three-dimensional. Either may be a saddle. One under which a bond of the slab has parted counts apart, as reacted. Reactions, alloying and defects weren't searched for. But for their difference, the energies are of the lower of flat and heaped, and a positive binding is a gain.", "known_errors": "This method missed our own marks against measurements. In r²SCAN+rVV10, dimers' binding on metals had a median error of 47% (0.09 eV; always guessing the measured median gives 34%), too strong in 6 of 14, with the right sign in 10 of 11 changes over 0.1 eV. Lone atoms' binding, nearly all on metals, had a median error of 26% (0.53 eV; always guessing the measured median gives 15%), too strong in 21 of 26, with the right sign in 48 of 62 changes over 0.1 eV. Whether the flat cluster of six is the lower gave the observed wetting in 50 of 59 pairs, and wrongly said 'wets' in 9 and 'does not wet' in 0, while guessing that metals alone are wetted gets 50. No nitride, silica or passivated face was among these. A search of twice the effort from another seed, on 25 random pairs of this sort, ended over 0.1 eV lower for 8 of 129 structures and as much higher for 1 (by at most 1.2 eV, or 11% of that one's binding against free atoms). It found 6 forms that the first hadn't, and missed 3. With a denser mesh (and a metal one layer thicker) or a wider sheet, the binding per atom of 12 clusters of four against free atoms moved by at most 0.09 eV (2%). Heaped less flat moved by at most 0.11 eV (10% of its mean size), but for one case whose new search missed the lowest heap, by 2.0 eV.", "doubts": ["Some of these results are doubtful; see the notes after them."], "note": "Its heaped form reaches 1.6 Å deeper than the flat one, into the surface or a hollow of it, and so isn't a mound on top.", "energies_eV": {"heaped less flat, for the whole cluster (positive if flat is lower)": {"r²SCAN+rVV10": 1.19, "PBEsol": 0.98, "rev-vdW-DF2": 0.79, "HSE06+D3(BJ)": 0.79}, "binding per atom, against lone adatoms": {"r²SCAN+rVV10": 0.48, "PBEsol": 0.52, "rev-vdW-DF2": 0.48, "HSE06+D3(BJ)": 0.52}, "binding of the last atom, against a lone adatom": {"r²SCAN+rVV10": 0.15, "PBEsol": 0.43, "rev-vdW-DF2": 0.33}, "energy per atom over the bulk metal": {"r²SCAN+rVV10": 0.26, "PBEsol": 0.29, "rev-vdW-DF2": 0.23}, "binding per atom, against free atoms": {"r²SCAN+rVV10": 3.48, "PBEsol": 3.52, "rev-vdW-DF2": 3.11, "HSE06+D3(BJ)": 3.37}, "binding against two clusters, of 2 and 2 atoms": {"r²SCAN+rVV10": -0.63, "PBEsol": -0.29, "rev-vdW-DF2": -0.57, "HSE06+D3(BJ)": -0.68}}, "agreement_on_the_sign": {"heaped less flat, for the whole cluster (positive if flat is lower)": "all 4 methods agree", "binding per atom, against lone adatoms": "all 4 methods agree"}, "structures_in_r²SCAN+rVV10": {"surface_cell_ang": [[11.31, 0.0], [0.0, 11.31]], "flat": {"shape": "a line", "raised_atoms": 0, "distances_between_neighbours_ang": [2.79, 2.93, 2.93], "each_atom's_nearest_in_the_slab_ang": ["Ge 2.59, Ge 2.59", "Ge 2.55, Ge 2.55, Ge 2.75", "Ge 2.55, Ge 2.55, Ge 2.75", "Ge 2.59, Ge 2.59"], "heights_over_the_clean_slab's_highest_atom_but_H_ang": [1.24, 0.72, 0.72, 1.24], "largest_move_of_a_slab_atom_but_H_ang": 0.72, "bader_charge_e": 3.61, "atoms'_Hirshfeld_moments_muB": [0.1, 0.0, 0.0, -0.1], "moment_of_the_cell_muB": 0.0, "highest_filled_and_lowest_empty_level_on_the_mesh_from_the_vacuum_eV": [-4.24, -4.06], "binding_within_the_cluster_lifted_off_and_frozen_eV": 4.54, "binding_of_that_frozen_cluster_to_the_slab_eV": 9.37, "distance_to_its_periodic_image_ang": 7.4, "atoms_from_its_middle_ang": ["Al -3.03 3.03 0.26", "Al -0.98 0.99 -0.26", "Al 0.98 -0.99 -0.26", "Al 3.03 -3.03 0.26"], "nearest_slab_atoms_ang": ["Ge -3.23 0.55 -1.39", "Ge 3.23 -0.55 -1.39", "Ge -0.55 3.23 -1.40", "Ge 0.55 -3.23 -1.40", "Ge -5.10 2.37 -1.14", "Ge -2.37 5.10 -1.15", "Ge 5.10 -2.37 -1.14", "Ge 2.37 -5.10 -1.15", "Ge 1.48 -1.47 -2.92", "Ge -1.48 1.47 -2.92", "Ge 4.15 -4.15 -2.62", "Ge -4.15 4.15 -2.62"]}, "heaped": {"shape": "three-dimensional", "raised_atoms": 1, "distances_between_neighbours_ang": [2.65, 2.66, 2.77, 2.78, 2.88, 3.39], "each_atom's_nearest_in_the_slab_ang": ["Ge 2.86", "Ge 2.56, Ge 2.69, Ge 2.83, Ge 2.83", "Ge 2.55, Ge 2.64, Ge 2.78", "Ge 2.46, Ge 2.72, Ge 2.72"], "heights_over_the_clean_slab's_highest_atom_but_H_ang": [1.6, -0.84, 0.8, 0.67], "largest_move_of_a_slab_atom_but_H_ang": 1.0, "bader_charge_e": 2.92, "atoms'_Hirshfeld_moments_muB": [0.0, 0.0, 0.0, 0.0], "moment_of_the_cell_muB": 0.0, "highest_filled_and_lowest_empty_level_on_the_mesh_from_the_vacuum_eV": [-4.86, -4.29], "binding_within_the_cluster_lifted_off_and_frozen_eV": 6.13, "binding_of_that_frozen_cluster_to_the_slab_eV": 6.59, "distance_to_its_periodic_image_ang": 8.4, "atoms_from_its_middle_ang": ["Al 0.39 1.13 1.05", "Al 1.15 0.44 -1.40", "Al 0.33 -1.64 0.24", "Al -1.86 0.07 0.11"], "nearest_slab_atoms_ang": ["Ge -4.09 -0.14 -0.91", "Ge -0.07 -3.92 -0.81", "Ge 2.73 -1.48 -0.83", "Ge 3.74 0.69 -2.07", "Ge -2.30 0.80 -2.47", "Ge -1.14 2.46 -0.97", "Ge 0.75 -2.16 -2.46", "Ge 2.06 2.15 -3.46", "Ge -0.78 -0.68 -3.73"]}}, "states_in_HSE06+D3(BJ)": {"flat": {"moment_of_the_cell_muB": 0.0, "highest_filled_and_lowest_empty_level_on_the_mesh_from_the_vacuum_eV": [-4.26, -3.95]}, "heaped": {"moment_of_the_cell_muB": 0.0, "highest_filled_and_lowest_empty_level_on_the_mesh_from_the_vacuum_eV": [-4.94, -4.08]}, "clean slab": {"band_edges_from_the_vacuum_on_a_2x2_mesh_through_Gamma_eV": [-5.05, -4.41]}, "D3's_part_of_heaped_less_flat_which_can_jump_with_coordination_eV": -0.32}, "lone_adatom": {"binding_against_the_free_atom_eV": {"r²SCAN+rVV10": 3.0, "PBEsol": 3.0, "rev-vdW-DF2": 2.63, "HSE06+D3(BJ)": 2.85}, "in_r²SCAN+rVV10": {"each_atom's_nearest_in_the_slab_ang": ["Ge 2.50, Ge 2.51, Ge 2.84"], "heights_over_the_clean_slab's_highest_atom_but_H_ang": [0.94], "largest_move_of_a_slab_atom_but_H_ang": 0.52, "bader_charge_e": 1.02, "atoms'_Hirshfeld_moments_muB": [0.0], "moment_of_the_cell_muB": 1.0, "highest_filled_and_lowest_empty_level_on_the_mesh_from_the_vacuum_eV": [-4.72, -4.24]}}, "free_atom's_unpaired_electrons": {"r²SCAN+rVV10": 1.0, "PBEsol": 1.0, "rev-vdW-DF2": 1.0, "HSE06+D3(BJ)": 1.0}, "bulk_metal_cohesive_energy_eV": {"r²SCAN+rVV10": 3.74, "PBEsol": 3.81, "rev-vdW-DF2": 3.35}, "clean_slab_in_r²SCAN+rVV10": {"band_edges_from_the_vacuum_on_a_2x2_mesh_through_Gamma_eV": [-4.95, -4.65]}, "other_runs": "Those of the lone adatom, the clean slab and the other references are in this pair's record of two atoms, and each smaller cluster's in its own.", "notes_on_the_results": {"doubts": ["Under the flat cluster of 3, a slab atom over 4.5 Å away moved by 1.0 Å, so its energy may include a change of the surface itself.", "An atom of the heaped cluster lies 0.8 Å below the slab's highest atom but H, and so in the surface or a hollow of it.", "The lone adatom is only metastable. A separate search found one that stretches or opens a bond of the surface, and is more strongly bound by 0.20 eV in PBEsol (6% of its binding) and 0.20 eV in rev-vdW-DF2 (7% of its binding)."]}, "run_times": ["relaxations with a learned potential, and not DFT, 5 runs (76 atoms): 1 to 11 s each on one shared H100.", "search for a cluster's structures on the learned potential PET-MAD-S v1.6.0 (76 atoms): 284 s on 8 vCPUs (Intel Xeon).", "search for a cluster's structures on the learned potential PET-OMat-S v1.0.0 (76 atoms): 258 s on 8 vCPUs (Intel Xeon).", "r²SCAN+rVV10 points of a first look at a cluster, in the DFT code, 9 runs (76 atoms): 76 to 209 s each on 8 vCPUs (AMD EPYC, AMD EPYC 9755, Intel Xeon).", "r²SCAN+rVV10 points of a first look at a cluster (first steps chosen on PET-MAD-S v1.6.0, corrected to them), in the DFT code, 5 runs (76 atoms): 92 to 341 s each on 8 vCPUs (AMD EPYC, AMD EPYC 9755, Intel Xeon).", "r²SCAN+rVV10 points of a first look at a cluster (first steps chosen on PET-OMat-S v1.0.0, corrected to them), in the DFT code, 6 runs (76 atoms): 101 to 312 s each on 8 vCPUs (AMD EPYC, AMD EPYC 9755, Intel Xeon).", "r²SCAN+rVV10 points that relax a cluster, in the DFT code, 3 runs (76 atoms): 55 to 56 s each on 8 vCPUs (AMD EPYC, AMD EPYC 9755, Intel Xeon).", "r²SCAN+rVV10 points that relax a cluster (first steps chosen on PET-MAD-S v1.6.0, corrected to them), in the DFT code, 3 runs (76 atoms): 62 to 251 s each on 8 vCPUs (AMD EPYC, AMD EPYC 9755).", "r²SCAN+rVV10 points that relax a cluster (first steps chosen on PET-OMat-S v1.0.0, corrected to them), in the DFT code, 2 runs (76 atoms): 95 to 401 s each on 8 vCPUs (AMD EPYC 9755).", "r²SCAN+rVV10 points that relax a cluster, with the search for lower states, in the DFT code, 3 runs (76 atoms): 390 to 1,633 s each on 16 vCPUs (AMD EPYC, Intel Xeon).", "r²SCAN+rVV10 points that relax a cluster, with the search for lower states (first steps chosen on PET-MAD-S v1.6.0, corrected to them), in the DFT code (76 atoms): 569 s on 16 vCPUs (Intel Xeon).", "PBEsol points that relax a cluster, with the search for lower states (first steps chosen on PET-MAD-S v1.6.0, corrected to them), in the DFT code (76 atoms): 549 s on 16 vCPUs (Intel Xeon).", "rev-vdW-DF2 points that relax a cluster, with the search for lower states (first steps chosen on PET-MAD-S v1.6.0, corrected to them), in the DFT code (76 atoms): 373 s on 16 vCPUs (Intel Xeon).", "HSE06+D3(BJ) single point of a cluster on its slab, with the search for lower states, in the DFT code, 2 runs (76 atoms): 1,323 to 2,703 s each on 32 vCPUs (AMD EPYC 9755).", "r²SCAN+rVV10 single points of a cluster lifted off its slab, with the search for lower states, in the DFT code, 2 runs (4 atoms): 298 to 336 s each on 8 vCPUs (AMD EPYC, AMD EPYC 9755).", "PBEsol points that relax a cluster, with the search for lower states, in the DFT code (76 atoms): 520 s on 16 vCPUs (Intel Xeon).", "rev-vdW-DF2 points that relax a cluster, with the search for lower states, in the DFT code (76 atoms): 551 s on 16 vCPUs (Intel Xeon)."]}